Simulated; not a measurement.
{"property": "segregation of a dopant, solute or vacancy to a planar fault", "host": "AlN", "host_structure": "wurtzite", "fault": "I2 stacking fault on (0 0 0 1)", "guest": "In on a site of Al, neutral", "series": ["Guests on sites of Al at the I2 stacking fault on (0 0 0 1) in wurtzite AlN"], "definition": "A segregation energy is that of the cell with the guest at a site, less that with it at the reference, 12.2 Å from the fault's middle. A negative one means that the fault binds the guest. The record is for this charge alone, which needn't be the stable one.", "method": "r²SCAN, with plane waves and PAW, in a fixed periodic cell of 240 sites, in which the faults lie 25 Å apart and the guest 10.8 Å from its images. The learned potential PET-MAD, which knows no charge, relaxed 24 starts, with the guest or its neighbours pushed off each site. r²SCAN relaxed every atom, from each ideal site, shaken and without symmetry. The plane waves faded out smoothly about a cutoff of 510 eV, with Gaussian smearing of 0.01 eV, and energies are taken to zero width. The k-mesh was 2×2×1, shifted off Γ. The DFT code's search for lower electronic states ran on each final structure, and included magnetic ones. HSE06 and PBEsol repeated the main sites as single points on r²SCAN's structures, at 480 and 480 eV. The structures were scaled by 1.002 for PBEsol, which brings the pure host to that functional's own volume. There is no spin–orbit coupling, and no vibration or temperature. Neighbours are listed out to 2.30 Å, or to 1.22 times the nearest one's distance if that is more.", "known_errors": "No segregation energy has been checked against a measurement. Wider or longer cells moved ten guests' energies by 0.003 eV (3%) on average, and at most by 0.019. A search with about three times the starts, and harder shakes, changed one of 32 cases drawn at random by over 0.01 eV: an interstitial H, by 0.08. None of those guests had a lone pair.", "segregation_energy_on_the_site_nearest_the_fault's_middle_eV": {"r2SCAN": -0.18, "HSE06": -0.182, "PBEsol": -0.18}, "agreement": "The methods agree on the sign. They span 0.002, or 1% of their mean size.", "sites": [{"height_ang": 0.3, "segregation_energy_eV": {"r2SCAN": -0.18, "HSE06": -0.182, "PBEsol": -0.18}, "r2SCAN": {"without_the_guest": {"stacking": "cubic", "neighbours_ang": "3 N at 1.894, 1 N at 1.908", "bader_charge_e": 2.49}, "neighbours_ang": "3 N at 2.096, 1 N at 2.125", "move_off_the_site_ang": 0.01, "bader_charge_e": 1.52, "gap_on_a_mesh_that_misses_the_band_edges_eV": 4.8}}, {"height_ang": -2.22, "segregation_energy_eV": {"r2SCAN": -0.076, "HSE06": -0.077, "PBEsol": -0.072}, "r2SCAN": {"without_the_guest": {"stacking": "cubic", "neighbours_ang": "3 N at 1.890, 1 N at 1.909", "bader_charge_e": 2.5}, "neighbours_ang": "3 N at 2.094, 1 N at 2.116", "move_off_the_site_ang": 0.01, "bader_charge_e": 1.55, "gap_on_a_mesh_that_misses_the_band_edges_eV": 4.73}}, {"height_ang": 2.81, "segregation_energy_eV": {"r2SCAN": -0.098}, "r2SCAN": {"without_the_guest": {"stacking": "hexagonal", "neighbours_ang": "4 N at 1.894", "bader_charge_e": 2.5}, "neighbours_ang": "3 N at 2.095, 1 N at 2.115", "move_off_the_site_ang": 0.02, "bader_charge_e": 1.53, "gap_on_a_mesh_that_misses_the_band_edges_eV": 4.83}}, {"height_ang": -4.71, "segregation_energy_eV": {"r2SCAN": 0.005}, "r2SCAN": {"without_the_guest": {"stacking": "hexagonal", "neighbours_ang": "3 N at 1.890, 1 N at 1.896", "bader_charge_e": 2.5}, "neighbours_ang": "3 N at 2.093, 1 N at 2.107", "move_off_the_site_ang": 0.0, "bader_charge_e": 1.56, "gap_on_a_mesh_that_misses_the_band_edges_eV": 4.72}}, {"height_ang": 10.29, "segregation_energy_eV": {"r2SCAN": 0.0}, "r2SCAN": {"without_the_guest": {"stacking": "hexagonal", "neighbours_ang": "3 N at 1.890, 1 N at 1.896", "bader_charge_e": 2.5}, "neighbours_ang": "3 N at 2.093, 1 N at 2.110", "move_off_the_site_ang": 0.0, "bader_charge_e": 1.56, "gap_on_a_mesh_that_misses_the_band_edges_eV": 4.8}}, {"height_ang": -12.18, "role": "the reference", "stands_at_eV": 0.0, "r2SCAN": {"without_the_guest": {"stacking": "hexagonal", "neighbours_ang": "3 N at 1.890, 1 N at 1.896", "bader_charge_e": 2.5}, "neighbours_ang": "3 N at 2.093, 1 N at 2.110", "move_off_the_site_ang": 0.0, "bader_charge_e": 1.56, "gap_on_a_mesh_that_misses_the_band_edges_eV": 4.79}}], "change_in_the_fault's_energy_for_each_percent_of_those_sites_mJ_per_m2": {"about": "It's an estimate for dilute guests spread at random, with no segregation. One part sums the energies on the 4 atomic planes of Al nearest the fault, and is uncertain by about 0.4, from the reference alone. The other is from the fault's own stress, as each per cent changes the lattice by +0.142%, taken as alike along all axes.", "r2SCAN": -2.5, "its_parts": {"from_the_sites": -6.7, "from_the_lattice": 4.1}}, "relaxation_volume_at_the_reference_from_the_cell's_pressure_r2SCAN_ang3": 8.9, "clean_fault_r2SCAN": {"energy_mJ_per_m2": 210, "expansion_along_the_normal_ang": 0.069, "volume_for_each_site_ang3": 10.44}, "perfect_crystal_r2SCAN": {"space_group": "P6_3mc (186)", "unstrained_cell_to_which_the_indices_refer": {"a_ang": 3.107, "b_ang": 3.107, "c_ang": 4.979, "alpha": 90.0, "beta": 90.0, "gamma": 120.0}, "bulk_modulus_at_fixed_shape_and_sites_GPa": 211, "unstrained_gap_eV": 4.91}, "structures_r2SCAN": {"about": "The atoms are those nearest the guest, in Å from it, with z along the fault's normal.", "cell_ang": [[9.321, -5.382, 0.0], [0.0, 10.763, 0.0], [-1.554, -0.897, 24.964]], "at_a_height_of_0.3_ang": ["In 0.000 0.000 0.000", "N -1.720 -0.993 -0.669", "N 0.000 1.986 -0.669", "N 1.720 -0.993 -0.669", "N 0.000 0.000 2.125", "Al -1.585 -0.915 -2.550", "Al 0.000 1.830 -2.550", "Al 1.585 -0.915 -2.550", "Al 1.575 0.909 2.570", "Al 0.000 -1.818 2.570", "Al -1.575 0.909 2.570", "Al 1.571 2.735 0.006", "Al 3.154 -0.007 0.006", "Al -1.583 -2.728 0.006", "Al 1.583 -2.728 0.006", "Al -3.154 -0.007 0.006", "Al -1.571 2.735 0.006"], "at_the_reference": ["In 0.000 0.000 0.000", "N -1.719 -0.992 -0.665", "N 1.719 -0.992 -0.665", "N 0.000 1.985 -0.665", "N 0.000 0.000 2.110", "N 0.000 0.000 -3.067", "Al -1.585 -0.915 -2.532", "Al 1.585 -0.915 -2.532", "Al 0.000 1.830 -2.532", "Al -1.576 -0.910 2.549", "Al 1.576 -0.910 2.549", "Al 0.000 1.820 2.549", "Al 1.568 2.735 -0.001", "Al 3.152 -0.010 -0.001", "Al -1.584 -2.725 -0.001", "Al 1.584 -2.725 -0.001", "Al -3.152 -0.010 -0.001", "Al -1.568 2.735 -0.001"]}, "run_times": ["r²SCAN relaxation of the perfect crystal, in the DFT code (4 atoms): 10 s on 8 vCPUs (AMD EPYC).", "r²SCAN relaxation of a fault, with single points of it and of the perfect crystal, in the DFT code (20 atoms): 39 s on 16 vCPUs (AMD EPYC).", "a search of a guest's sites and forms on the learned potential PET-MAD (240 atoms): 176 s on 16 vCPUs (AMD EPYC).", "r²SCAN runs of the wide cell without a guest, in the DFT code, 2 runs (240 atoms): 27 to 79 s each on 16 vCPUs (AMD EPYC, Intel Xeon).", "r²SCAN relaxation and single point of a guest at one site, in the DFT code, 6 runs (240 atoms): 117 to 336 s each on 16 vCPUs (AMD EPYC, Intel Xeon).", "HSE06 single points on r²SCAN's structures, in the DFT code (240 atoms): 1,695 s on 32 vCPUs (AMD EPYC 9755).", "PBEsol search for the perfect crystal's volume, in the DFT code (4 atoms): 4 s on 8 vCPUs (AMD EPYC).", "PBEsol single points on r²SCAN's structures, in the DFT code, 3 runs (240 atoms): 68 to 118 s each on 16 vCPUs (AMD EPYC, Intel Xeon)."]}